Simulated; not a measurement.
{"formula": "Sc5In2Te2", "space_group": "Cmce", "property": "orbital make-up of the electronic states", "method": {"name": "r²SCAN, with Löwdin's projections of the states", "program": "our DFT code", "known_error": "In our tests on 61 crystals, our DFT code and VASP agreed within 0.05 eV on a centre and 1 point on a share nine times in ten, but another choice of orbitals often changes a share by 10 to 60% of itself, and typically moves a centre by 0.1 eV, or by 0.3 for an early metal's d and 0.7 for a metal's p."}, "notes": ["Our DFT code projects the states on free atoms' orbitals, made orthogonal by Löwdin's method, and our own script averages over energy, so counts and shares are approximate.", "A shell's centre is the mean energy of the middle 80% of its filled states, over all its element's atoms, and its marks are the means around their 10% and 90% points. Its count includes its share of the bonds, so a formally empty shell has one too.", "Energies are from the Fermi level, and states are counted down to −17 eV. A shell may have gaps between its marks, so its centre is a mean and needn't be a level. Weight in a distant band can pull a mark far out, and the centre too.", "Densities of states are of both spins, and are converged to about 5%, except beside narrow peaks and in dips. Those at the Fermi level are averaged over about 0.1 eV, so beside a steep edge they take in its tail.", "The rest of the states lies in shells that aren't named, such as most elements' outer s, or in no orbital, as between the atoms. Most metals' empty p shells aren't projected on, so their neighbours' counts and shares take in part of that weight.", "The d shell of Sc is wide enough to take in part of the neighbours' states, so its weight in the filled states and at the Fermi level can be too high.", "These states are calculated without spin–orbit coupling, which would split In 5p and Te 5p.", "The remaining notes are on the crystal's structure and ground state.", "r²SCAN can give a metal moments that are too large, or that the real one lacks, and can choose the wrong order."], "structure": {"cell": {"a": 14.63, "b": 7.7, "c": 7.691}, "sites": [["Sc", "4a", 0, 0, 0], ["Sc", "16g", 0.134, 0.1658, 0.3327], ["In", "8f", 0, 0.1329, 0.6313], ["Te", "8d", 0.2039, 0, 0]], "relaxed_in": "r²SCAN", "starting_structure": "a guess, made by putting other elements into another crystal's structure, and relaxing or resizing it with learned potentials"}, "values": {"filled_shells": {"Sc 3d": {"electrons_per_atom": 1.9, "centre_eV": -1.77, "lower_mark_eV": -5.5, "upper_mark_eV": -0.2}, "In 5s": {"electrons_per_atom": 1.2, "centre_eV": -6.01, "lower_mark_eV": -7.5, "upper_mark_eV": -3.6}, "In 5p": {"electrons_per_atom": 2.8, "centre_eV": -2.04, "lower_mark_eV": -5.5, "upper_mark_eV": -0.8}, "Te 5s": {"electrons_per_atom": 1.7, "centre_eV": -12.62, "lower_mark_eV": -13.0, "upper_mark_eV": -11.4}, "Te 5p": {"electrons_per_atom": 4.6, "centre_eV": -4.32, "lower_mark_eV": -5.5, "upper_mark_eV": -2.8}}, "states_at_the_fermi_level_per_eV_per_atom": 0.43, "mean_states_per_eV_per_atom_in_ranges_from_the_fermi_level": {"−1.5 to 0 eV": 0.64, "−0.3 to 0 eV": 0.57, "0 to 0.3 eV": 0.58, "0 to 1.5 eV": 0.92}, "shares_at_the_fermi_level_percent": {"Sc 3d": 87, "In 5p": 4, "Te 5p": 1, "the rest": 7}, "states_at_the_fermi_level_per_eV_per_atom_of_its_element": {"Sc 3d": 0.67, "In 5s": 0.005, "In 5p": 0.074, "Te 5s": 0.005, "Te 5p": 0.029}}, "ground_state": {"method": "r²SCAN", "program": "our DFT code", "energy_above_hull_meV_per_atom": 8, "magnetic_order": "ferromagnetic"}, "notes_on_the_results": {"notes": ["Within 1.5 eV of the Fermi level the density of states, per eV and atom and averaged over about 0.1 eV, is highest (1.29) at the upper end of that range. Within 1.5 eV of the Fermi level it is lowest (0.41) at +0.05 eV."]}, "run_times": {"this_property": ["Our DFT code, r²SCAN single point with density of states (18 atoms, 5×5×5 k-mesh, 900-point k-mesh for the density of states, spin-polarised): 2.7 min on 16 vCPUs (AMD EPYC)."]}}